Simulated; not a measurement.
{"material": "R3m BaTiO₃(11-20) on Fm-3m K₂Te(110)", "family": "junctions of semiconductors and insulators", "design": {"substrate": "K2Te", "film": "BaTiO3 R3m", "fit": 1}, "method": "One abrupt interface between two stoichiometric slabs in vacuum, at 0 K, with the film strained to the substrate. Indices are on the axes of each space group's standard setting. Each crystal was relaxed beforehand in r²SCAN+rVV10 in VASP. The learned potential PET-MAD ranked its faces and endings, and with D3 chose the arrangement, and but for magnetic metals and some other magnets set the film's thinning and inner displacements and each slab's far face, which DFT holds as they are. r²SCAN+rVV10 in our DFT code (PAW, 480 eV, dipole correction) relaxed up to 6 Å on each side of the interface, and the same atoms of each slab alone, for up to three pairs of endings. The values are those of the pair with the highest work of separation less the cost of its two cuts, which is the potential's less what the bare slabs gain in DFT. Band edges are those of the unstrained bulk crystals in HSE06, plus any spin–orbit shift from r²SCAN in VASP, lined up by the atoms' potentials in each slab's middle, and followed to the interface along any field there.", "check_against_measurements": {"summary": "The valence offsets were compared with published measurements on 103 pairs, whatever face was measured, and the conduction offsets on 40, many of them derived from measured gaps. They were 0.91 and 0.93 eV off (root mean square). Half of the valence offsets were within 0.38 eV, but 19 missed by over 1 eV, and the worst by 3.9 eV. Sorted afterwards, those with a face that is said to be made neutral by a partly filled plane, or with a warning of a field, did no better than predicting no change, and those with a gap of over 6 eV were about 1.2 eV off. The work and the dipole are unchecked. About a fifth of the library was added after this comparison: most of its magnets, ordered alloys and semimetals, every crystal of over 24 atoms, and those with Pr, Nd or a noble gas.", "properties": {"valence offset": {"bar": "missed, with a mean error in a change of 0.92 eV, against a bar of 0.35 and 1.76 for predicting no change", "least_change_taken_as_resolved": "0.95 eV"}, "conduction offset": {"bar": "missed, with a mean error in a change of 0.70 eV, against a bar of 0.35 and 1.42 for predicting no change", "least_change_taken_as_resolved": "0.95 eV"}}}, "known_limit": "Our DFT code often warns that a k-mesh, which is shifted off Γ, lacks the crystal's symmetry. For 107 bulk crystals with that warning, the HSE06 gaps were within 0.1 eV of VASP's. Its effect on the slabs is untested.", "warnings": ["Nothing tests how far the two crystals would react in time, or whether this interface could be grown. Other faces, endings or oxygen contents can give very different values."], "caution": "Some of these results are doubtful; see the notes after them.", "substrate": {"formula": "K2Te", "space_group": "Fm-3m", "lattice_lengths_A": [8.131, 8.131, 8.131], "face": "(110)", "cells_in_the_ending": 1, "outer_planes_before_relaxing": "K₂Te, K₂Te at 2.9 Å", "on_the_relaxed_bare_face": "each element's outermost atom lies at a depth of 0.0 Å for K and 0.1 Å for Te", "hse06_gap_eV": 2.78, "r2scan_rvv10_gap_without_spin_orbit_coupling_eV": 2.53, "spin_orbit_coupling_included": true, "bare_ionisation_energy_eV": 4.56, "bare_electron_affinity_eV": 1.78}, "film": {"formula": "BaTiO3", "space_group": "R3m", "lattice_lengths_A": [5.654, 5.654, 6.944], "face": "(11-20)", "cells_in_the_ending": 1, "outer_planes_before_relaxing": "O, BaTiO at 1.4 Å, O₂ at 2.8 Å (the cut goes through a plane of O₂, and leaves it partly filled, with O)", "on_the_relaxed_bare_face": "each element's outermost atom lies at a depth of 0.0 Å for O, 1.0 Å for Ba and 1.2 Å for Ti", "note": "The lattice lengths are the unstrained crystal's, and the bare levels the strained film's.", "hse06_gap_eV": 3.67, "r2scan_rvv10_gap_without_spin_orbit_coupling_eV": 2.6, "spin_orbit_coupling_included": true, "bare_ionisation_energy_eV": 7.05, "bare_electron_affinity_eV": 3.38}, "fit": "2 cells of BaTiO₃(11-20) on 1 of K₂Te(110), with [1-102] along [1-10], in 46.8 Å² and 91 atoms; the film is strained by +1.7% and +1.4% in the plane and −0.3% along its normal", "values": {"valence_offset_eV": -2.32, "conduction_offset_eV": -1.44, "work_of_separation_J_per_m2": 0.79, "shortest_distance_across_A": 2.7, "interface_dipole_eV": 0.17, "alignment": "staggered (type II), with the lower conduction edge in BaTiO₃ and the higher valence edge in K₂Te"}, "standard_errors": {}, "definitions": {"valence_offset_eV": "The film's valence edge less the substrate's.", "conduction_offset_eV": "The film's conduction edge less the substrate's.", "work_of_separation_J_per_m2": "The energy to part the interface into two relaxed slabs, with the film still strained.", "shortest_distance_across_A": "The shortest distance between an atom of the substrate and one of the film.", "interface_dipole_eV": "How far joining raises the film's levels against the substrate's, from where a common vacuum level puts them."}, "search": ["the learned potential PET-MAD, with D3's dispersion, relaxed 32 placings, and has a work of separation of 0.81 J/m² for this one", "K₂Te ends, before relaxing and in one cell of its face, in K₂Te, K₂Te at 2.9 Å", "BaTiO₃ ends, before relaxing and in one cell of its face, in O, BaTiO at 1.4 Å, O₂ at 2.8 Å (the cut goes through a plane of O₂, and leaves it partly filled, with O)"], "other_endings": [], "bonding": "shortest distance across 2.70 Å (O–K, the film's atom first); contacts within 1.17 times their covalent radii and 0.7 Å of both atoms' shortest: O–K 8.6 per nm² at 2.70–2.74 Å, Ba–Te 4.3 per nm² at 3.66–3.68 Å", "structure": {"cell_A": [[5.75, 0.0, 0.0], [0.0, 8.131, 0.0], [0.0, 0.0, 51.2]], "symbols": "K K Te K K Te K K Te K K Te K K Te K K Te K K Te O Ba Ti O O O Ba Ti O O O Ba Ti O O O Ba Ti O O O Ba Ti O O O Ba Ti O O O Ba Ti O O O Ba Ti O O O Ba Ti O O O Ba Ti O O O Ba Ti O O O Ba Ti O O O Ba Ti O O O Ba Ti O O", "substrate_atoms": 21, "positions_from_the_learned_potential_A": [[2.87, 1.87, 6.55], [2.87, 6.26, 6.55], [5.74, 8.13, 6.62], [5.75, 6.09, 9.39], [5.75, 2.04, 9.38], [2.87, 4.07, 9.29], [2.87, 2.03, 12.21], [2.87, 6.1, 12.21], [0.0, 0.0, 12.21], [0.0, 6.1, 15.09], [0.0, 2.03, 15.09], [2.87, 4.07, 15.09], [2.87, 2.03, 17.96], [2.87, 6.1, 17.96], [0.0, 0.0, 17.96], [5.74, 6.09, 20.85], [0.0, 2.04, 20.84], [2.87, 4.06, 20.74], [2.81, 1.96, 23.61], [2.77, 6.1, 23.64], [0.1, 8.12, 23.67], [3.31, 8.1, 44.65], [4.74, 2.05, 43.62], [2.1, 0.06, 43.41], [1.73, 1.97, 43.48], [3.22, 8.11, 41.99], [0.26, 8.09, 42.18], [1.88, 2.06, 40.65], [4.85, 0.1, 40.72], [4.72, 1.95, 40.71], [0.36, 8.11, 39.3], [3.23, 8.11, 39.27], [4.78, 2.06, 37.87], [1.98, 0.08, 37.87], [1.85, 1.95, 37.88], [3.23, 8.11, 36.49], [0.36, 8.11, 36.45], [1.9, 2.06, 35.06], [4.85, 0.08, 35.06], [4.72, 1.95, 35.06], [0.36, 8.11, 33.67], [3.23, 8.11, 33.63], [4.78, 2.06, 32.24], [1.98, 0.08, 32.24], [1.85, 1.95, 32.24], [3.24, 8.09, 30.86], [0.37, 8.1, 30.76], [1.89, 2.05, 29.45], [4.83, 0.09, 29.41], [4.71, 1.94, 29.4], [0.25, 8.09, 27.94], [3.19, 8.11, 28.08], [4.78, 2.0, 26.54], [2.01, 0.09, 26.65], [1.75, 2.01, 26.62], [3.2, 8.08, 25.42], [3.31, 4.04, 44.65], [4.74, 6.12, 43.62], [2.1, 4.13, 43.41], [1.73, 6.03, 43.48], [3.22, 4.04, 41.99], [0.26, 4.03, 42.18], [1.88, 6.13, 40.65], [4.85, 4.17, 40.72], [4.72, 6.02, 40.71], [0.36, 4.04, 39.3], [3.23, 4.04, 39.27], [4.78, 6.12, 37.87], [1.98, 4.15, 37.87], [1.85, 6.01, 37.88], [3.23, 4.04, 36.49], [0.36, 4.04, 36.45], [1.9, 6.12, 35.06], [4.85, 4.15, 35.06], [4.72, 6.01, 35.06], [0.36, 4.04, 33.67], [3.23, 4.04, 33.63], [4.78, 6.12, 32.24], [1.98, 4.15, 32.24], [1.85, 6.01, 32.24], [3.25, 4.03, 30.86], [0.38, 4.03, 30.77], [1.89, 6.13, 29.44], [4.86, 4.16, 29.4], [4.71, 6.01, 29.4], [0.28, 4.01, 27.94], [3.26, 4.02, 28.09], [4.77, 6.16, 26.54], [2.11, 4.1, 26.71], [1.74, 5.96, 26.62], [3.24, 4.01, 25.35]], "relaxed_positions_A": [[2.87, 1.87, 6.55], [2.87, 6.26, 6.55], [5.74, 8.13, 6.62], [5.75, 6.09, 9.39], [5.75, 2.04, 9.38], [2.87, 4.07, 9.29], [2.87, 2.03, 12.21], [2.87, 6.1, 12.21], [0.0, 0.0, 12.21], [0.0, 6.1, 15.09], [0.0, 2.03, 15.09], [2.87, 4.07, 15.09], [2.87, 2.03, 17.96], [2.87, 6.1, 17.96], [0.0, 0.0, 17.96], [5.74, 6.09, 20.82], [-0.01, 2.04, 20.81], [2.86, 4.06, 20.79], [2.83, 1.97, 23.63], [2.79, 6.09, 23.66], [0.11, 8.13, 23.66], [3.31, 8.1, 44.65], [4.74, 2.06, 43.62], [2.1, 0.06, 43.41], [1.73, 1.97, 43.48], [3.22, 8.11, 41.99], [0.26, 8.09, 42.18], [1.88, 2.06, 40.65], [4.85, 0.1, 40.72], [4.72, 1.95, 40.71], [0.36, 8.11, 39.3], [3.23, 8.11, 39.27], [4.78, 2.06, 37.87], [1.98, 0.08, 37.87], [1.85, 1.95, 37.88], [3.23, 8.11, 36.49], [0.36, 8.11, 36.45], [1.9, 2.06, 35.06], [4.85, 0.08, 35.06], [4.72, 1.95, 35.06], [0.36, 8.11, 33.67], [3.23, 8.11, 33.63], [4.78, 2.06, 32.24], [1.98, 0.08, 32.24], [1.85, 1.95, 32.24], [3.25, 8.09, 30.87], [0.38, 8.1, 30.78], [1.88, 2.05, 29.46], [4.83, 0.09, 29.41], [4.71, 1.94, 29.41], [0.25, 8.09, 27.95], [3.19, 8.11, 28.1], [4.77, 2.0, 26.55], [2.01, 0.08, 26.67], [1.76, 2.01, 26.65], [3.2, 8.09, 25.44], [3.31, 4.04, 44.65], [4.74, 6.12, 43.62], [2.1, 4.13, 43.41], [1.73, 6.03, 43.48], [3.22, 4.04, 41.99], [0.26, 4.03, 42.18], [1.88, 6.13, 40.65], [4.85, 4.17, 40.72], [4.72, 6.02, 40.71], [0.36, 4.04, 39.3], [3.23, 4.04, 39.27], [4.78, 6.12, 37.87], [1.98, 4.15, 37.87], [1.85, 6.01, 37.88], [3.23, 4.04, 36.49], [0.36, 4.04, 36.45], [1.9, 6.12, 35.06], [4.85, 4.15, 35.06], [4.72, 6.01, 35.06], [0.36, 4.04, 33.67], [3.23, 4.04, 33.63], [4.78, 6.12, 32.24], [1.98, 4.15, 32.24], [1.85, 6.01, 32.24], [3.25, 4.03, 30.87], [0.39, 4.03, 30.78], [1.88, 6.13, 29.44], [4.86, 4.16, 29.4], [4.72, 6.01, 29.4], [0.29, 4.01, 27.94], [3.26, 4.03, 28.11], [4.77, 6.16, 26.55], [2.11, 4.1, 26.73], [1.75, 5.97, 26.64], [3.26, 4.01, 25.38]], "largest_force_eV_per_A": 0.076}, "notes_on_the_results": {"warnings": ["The slab of BaTiO₃ carries a field, by which its levels are put 0.17 eV lower at the interface than in its middle. The values are less sure for that.", "In the slab of BaTiO₃, the elements' potentials have shifted from the bulk's by amounts that differ by 0.28 eV, and their mean places its edges.", "BaTiO₃'s bare levels, and so the dipole, are those of its partly filled plane, and may be far from a real surface's. So may the line-up, where the crystals hardly bond."]}, "run_times": ["structure search with the learned potential PET-MAD and D3 (91 atoms): 346 s on 16 vCPUs (AMD EPYC).", "r²SCAN+rVV10 potentials and edges of a bulk crystal in our DFT code, 2 runs (3 to 5 atoms): 7 to 8 s each on 16 vCPUs (AMD EPYC, Intel Xeon).", "HSE06 band edges of a bulk crystal in our DFT code, 2 runs (3 to 5 atoms): 6 s each on 16 vCPUs (AMD EPYC).", "r²SCAN+rVV10 relaxation of a slab in our DFT code, 3 runs (21 to 91 atoms): 13 to 303 s each on 16 vCPUs (AMD EPYC, Intel Xeon).", "r²SCAN+rVV10 single point of a slab in our DFT code, 3 runs (21 to 91 atoms): 12 to 155 s each on 16 vCPUs (AMD EPYC, Intel Xeon)."]}